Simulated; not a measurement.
{"title": "Ordered monolayers of R–SH (R = biphenyl-4-yl) on bare AlN(10-10)", "method": "Plane-wave PAW DFT in VASP 6.6.1, at 0 K with no vibrations. rev-vdW-DF2 relaxed the structures, and r²SCAN+rVV10, optB88-vdW and BEEF-vdW are single points on those. The three vdW-DFs use VASP's recommended PAW datasets at 500 eV, and r²SCAN+rVV10 harder ones at 600 eV. The single points have real-space projectors, a dipole correction and on a metal a finer mesh of k-points than the relaxations. Smearing is Gaussian, of 0.15 eV on a metal and otherwise 0.03, and energies are extrapolated to none. At each density, rigid molecules with extended chains were packed from random starts, the learned potential PET-MAD-S with D3 relaxed and varied the best of those, and DFT relaxed the lowest few. The free molecule is the lowest of up to four conformers, with its chain extended. A second search on the potential began from the lowest arrangements of the heads and their protons that it had found with ethyl tails.", "known_errors": "This kind of calculation missed our marks against measured monolayers, each of which was compared at its measured density, or else at the one with the lowest energy per molecule. For 33 layers the change of work function was off by 0.5 to 0.6 eV (69 to 87%, by the functional), mostly too negative, which is about as poor as guessing one value. Only 8 of those were measured from a clean face, and there rev-vdW-DF2 was off by 0.4 eV (56%). The tilts of 22 were off by 23° (109%), mostly too large. The thicknesses of 13 were off by 18%, and the densities of 18 by 19%, both mostly too small. The energies are unchecked. A second, harder search of 55 random layers found a packing over 0.1 eV lower for 3 of them, by up to 0.3 eV (16%). It moved their changes of work function, which depend strongly on the packing, by about 0.14 eV (12%) on average, and by up to 1.6 eV. Finer k-points moved 16 layers' energies by at most 0.02 eV (0.3% on average). The layer is a perfect crystal with at most three molecules in its cell, on a flat face. So small a cell can space the heads unevenly, which overstates a layer's crowding. A real layer has disordered chains, domains and pinholes, and may rebuild the face, as thiolates do on Cu, Ag and Au by binding adatoms. The search started from the stated form of the head, with acidic protons free to move, so another form may be lower. No barrier to forming the layer, or to its falling apart, was calculated. The energies leave out the entropy that a gas loses on binding, and any solvent, so they don't by themselves say which density forms. ", "face": {"name": "bare AlN(10-10)", "made": "The slab was cut from the bulk crystal, with 4 bilayers and a bare, relaxed back. The lowest 2 are held. It keeps the lattice constants of r²SCAN+rVV10, and was relaxed again in each layer's own cell."}, "molecule": {"formula": "C₁₂H₁₀S", "smiles": "Sc1ccc(cc1)c1ccccc1", "R": "biphenyl-4-yl"}, "equation": "R–SH → RS* + H*", "notation": "* marks what is on the face, and a negative energy is downhill from the clean face and the gas. The H* is on one of the face's anions. A tilt is from the face's normal, and the thickness runs from the clean face's highest atom to each molecule's highest, both other than H, and is averaged over the cell's molecules. The change of work function is that of the vacuum level over the face, against that under the slab. It leaves out band bending.", "layers": [{"molecules_per_nm²": 4.32, "area_per_molecule_Å²": 23.2, "molecules_in_the_cell": 2, "k_points": "2×3", "energy_of_the_equation_per_molecule_eV": {"rev-vdW-DF2": -3.6, "r²SCAN+rVV10": -3.82, "optB88-vdW": -3.91, "BEEF-vdW": -3.1}, "energy_per_area_in_rev-vdW-DF2_eV_per_nm²": -15.6, "change_of_work_function_eV": {"rev-vdW-DF2": -0.65, "r²SCAN+rVV10": -0.62, "optB88-vdW": -0.63, "BEEF-vdW": -0.51}, "tilt_of_each_tail_degrees": [29, 32], "thickness_Å": 9.5, "each_molecule's_bonds_to_the_face_Å": ["S–Al 2.28", "S–Al 2.40, S–Al 2.56"], "packings_relaxed_with_the_potential": 397, "DFT's_other_packings_above_it_eV_per_molecule": [0.0, 0.16]}, {"molecules_per_nm²": 3.24, "area_per_molecule_Å²": 30.9, "molecules_in_the_cell": 1, "k_points": "3×3", "energy_of_the_equation_per_molecule_eV": {"rev-vdW-DF2": -3.75, "r²SCAN+rVV10": -3.96, "optB88-vdW": -4.05, "BEEF-vdW": -3.36}, "energy_per_area_in_rev-vdW-DF2_eV_per_nm²": -12.1, "change_of_work_function_eV": {"rev-vdW-DF2": -0.48, "r²SCAN+rVV10": -0.44, "optB88-vdW": -0.47, "BEEF-vdW": -0.38}, "tilt_of_each_tail_degrees": [46], "thickness_Å": 7.9, "each_molecule's_bonds_to_the_face_Å": ["S–Al 2.42, S–Al 2.54"], "packings_relaxed_with_the_potential": 191, "DFT's_other_packings_above_it_eV_per_molecule": [0.15, 0.2]}, {"molecules_per_nm²": 2.59, "area_per_molecule_Å²": 38.6, "molecules_in_the_cell": 2, "k_points": "2×2", "energy_of_the_equation_per_molecule_eV": {"rev-vdW-DF2": -3.7, "r²SCAN+rVV10": -3.94, "optB88-vdW": -3.98, "BEEF-vdW": -3.2}, "energy_per_area_in_rev-vdW-DF2_eV_per_nm²": -9.6, "change_of_work_function_eV": {"rev-vdW-DF2": -0.5, "r²SCAN+rVV10": -0.47, "optB88-vdW": -0.5, "BEEF-vdW": -0.41}, "tilt_of_each_tail_degrees": [57, 56], "thickness_Å": 6.8, "each_molecule's_bonds_to_the_face_Å": ["S–Al 2.25", "S–Al 2.29, C–Al 2.31"], "packings_relaxed_with_the_potential": 410, "DFT's_other_packings_above_it_eV_per_molecule": [0.01, 0.03, 0.1]}], "between_the_densities": {"molecules_per_nm²_with_the_lowest_energy_per_molecule": {"rev-vdW-DF2": 3.24, "r²SCAN+rVV10": 3.24, "optB88-vdW": 3.24, "BEEF-vdW": 3.24}, "one_density_is_within_0.05_eV_of_the_lowest_in_every_method": true, "energy_of_each_added_molecule_eV": {"from 2.59 to 3.24 per nm²": {"rev-vdW-DF2": -4.0, "r²SCAN+rVV10": -4.0, "optB88-vdW": -4.3, "BEEF-vdW": -4.0}, "from 3.24 to 4.32 per nm²": {"rev-vdW-DF2": -3.2, "r²SCAN+rVV10": -3.4, "optB88-vdW": -3.5, "BEEF-vdW": -2.3}}, "note": "An added molecule's energy is a small difference between two layers, which magnifies their errors several times."}, "structure_of_one_layer": {"molecules_per_nm²": 4.32, "cell_Å": [[-7.818, 1.462, 0.0], [-0.395, -5.849, 0.0], [0.0, 0.0, 36.0]], "atoms_Å": ["Al -1.43 -0.61 1.20 held", "N -2.65 -4.92 1.00 held", "Al -1.56 -3.67 1.76 held", "N -2.45 -2.00 1.84 held", "Al -0.40 -5.83 3.68 held", "N -1.29 -4.17 3.64 held", "Al -0.20 -2.92 4.51 held", "N -1.09 -1.24 4.53 held", "Al -6.86 -3.64 6.34", "N -7.75 -1.96 6.35", "Al -1.58 -3.65 7.27", "N -2.45 -1.97 7.23", "Al -7.82 1.49 9.07", "N -1.30 -4.16 9.15", "Al -0.17 -2.87 9.92", "N -3.85 -2.66 9.89", "Al -6.91 -3.54 1.20 held", "N -7.73 -1.99 1.00 held", "Al -6.64 -0.75 1.76 held", "N -7.53 0.93 1.84 held", "Al -5.49 -2.90 3.68 held", "N -6.37 -1.24 3.64 held", "Al -5.28 0.00 4.51 held", "N -6.57 -4.17 4.53 held", "Al -4.11 -2.19 6.35", "N -5.01 -0.51 6.31", "Al -6.64 -0.72 7.23", "N -7.55 0.96 7.27", "Al -5.44 -2.92 9.05", "N -6.35 -1.25 9.02", "Al -5.21 -0.07 10.02", "N -1.11 -1.25 9.90", "Al -4.17 -2.07 1.20 held", "N -4.99 -0.53 1.00 held", "Al -3.90 0.72 1.76 held", "N -5.19 -3.46 1.84 held", "Al -2.75 -1.44 3.68 held", "N -3.64 0.22 3.64 held", "Al -2.94 -4.38 4.51 held", "N -3.83 -2.71 4.53 held", "Al -1.37 -0.72 6.35", "N -2.65 -4.89 6.34", "Al -4.32 -5.11 7.21", "N -5.22 -3.44 7.22", "Al -2.80 -1.46 9.03", "N -3.64 0.22 8.98", "Al -3.07 -4.29 9.93", "N -6.53 -4.23 9.95", "S 0.95 -2.90 11.91", "C 0.00 -2.25 13.27", "C 0.34 -1.02 13.85", "C -0.27 -0.61 15.03", "C -1.24 -1.39 15.68", "C -1.61 -2.60 15.05", "C -1.00 -3.02 13.87", "C -1.81 -0.99 16.98", "C -2.72 -1.82 17.67", "C -3.23 -1.46 18.92", "C -2.86 -0.26 19.52", "C -1.97 0.59 18.85", "C -1.46 0.23 17.60", "H 1.12 -0.40 13.39", "H 0.05 0.35 15.45", "H -2.38 -3.24 15.48", "H -1.29 -3.98 13.43", "H -3.03 -2.77 17.24", "H -3.94 -2.13 19.41", "H -3.26 0.03 20.49", "H -1.66 1.54 19.30", "H -0.76 0.92 17.12", "S -3.80 -5.59 11.81", "C -4.25 -4.78 13.32", "C -4.30 -5.57 14.48", "C -4.80 -5.05 15.67", "C -5.28 -3.73 15.74", "C -5.18 -2.94 14.58", "C -4.66 -3.44 13.39", "C -5.87 -3.19 17.00", "C -6.48 -1.92 17.05", "C -7.01 -1.42 18.24", "C -6.97 -2.17 19.41", "C -6.39 -3.44 19.38", "C -5.85 -3.94 18.19", "H -3.95 -6.60 14.44", "H -4.84 -5.71 16.54", "H -5.51 -1.90 14.59", "H -4.57 -2.81 12.50", "H -6.55 -1.31 16.15", "H -7.47 -0.42 18.24", "H -7.38 -1.77 20.34", "H -6.35 -4.05 20.28", "H -5.38 -4.93 18.22", "H -1.31 -0.98 10.88", "H -6.66 -3.87 10.91"]}, "run_times": ["rev-vdW-DF2 relaxation of a molecule in VASP, with the learned potential PET-MAD-S choosing the steps (23 atoms): 359 s on 32 vCPUs (AMD EPYC).", "single points of a molecule in VASP, in rev-vdW-DF2, optB88-vdW, BEEF-vdW (23 atoms): 350 s on 32 vCPUs (AMD EPYC).", "single points of a molecule in VASP, in r²SCAN+rVV10 (23 atoms): 216 s on 32 vCPUs (Intel Xeon).", "search over packings with the learned potential PET-MAD-S and D3, 12 runs (66 to 126 atoms): 294 to 1,363 s each on 32 vCPUs (AMD EPYC, Intel Xeon).", "rev-vdW-DF2 relaxation in VASP, with the learned potential PET-MAD-S choosing the steps, 13 runs (55 to 126 atoms): 179 to 785 s each on 32 vCPUs (AMD EPYC, Intel Xeon).", "rev-vdW-DF2 relaxation in VASP, with the learned potential PET-MAD-S choosing the steps, 6 runs (32 to 48 atoms): 241 to 737 s each on 16 vCPUs (AMD EPYC).", "single points in VASP, in rev-vdW-DF2, optB88-vdW, BEEF-vdW, 4 runs (55 to 126 atoms): 185 to 1,210 s each on 32 vCPUs (AMD EPYC, Intel Xeon).", "single points in VASP, in r²SCAN+rVV10, 6 runs (32 to 126 atoms): 230 to 1,259 s each on 32 vCPUs (AMD EPYC, Intel Xeon).", "single points in VASP, in rev-vdW-DF2, with spin, 3 runs (55 to 126 atoms): 173 to 701 s each on 32 vCPUs (AMD EPYC, Intel Xeon).", "single points in VASP, in rev-vdW-DF2, optB88-vdW, BEEF-vdW, 2 runs (32 to 48 atoms): 305 to 432 s each on 16 vCPUs (AMD EPYC).", "search over packings with the learned potential PET-MAD-S and D3, 6 runs (41 to 55 atoms): 119 to 249 s each on 16 vCPUs (AMD EPYC, Intel Xeon)."]}